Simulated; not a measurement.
{"what": "One Ar atom of 35 eV hits Si₀.₅Ge₀.₅(100)-(2×1), with one Cl on each dimer atom, along the normal, as an ion from a plasma would", "aimed_at": "a point 0.1 Å from the middle of the widest gap between the top atoms", "series": "Other records change one of the energy, the projectile, the angle, the aim and the surface.", "method": "Born–Oppenheimer dynamics on r²SCAN forces from plane-wave PAW DFT in VASP, at a cutoff of 400 eV, with the PAW files Si_GW, Ge_d, H_GW, Cl_h and Ar_GW, the Γ point, Gaussian smearing of 0.08 eV and no dipole correction. Our script moved the atoms by velocity Verlet, with a varying time step. The slab was relaxed in r²SCAN, to forces of 0.04 eV/Å, and starts at rest, with no thermal or zero-point motion. The Ar arrives as a neutral atom with 35 eV far from the surface, and stands for an ion that has been neutralised on its way in. The atoms at the slab's back are on weak springs, with friction and a mass of at least 16 daltons, so that they take up the shock as a deep solid would. Atoms over 6.3 Å to the side of the first contact have a weaker friction, which takes up what would have spread sideways, unless the projectile has touched them or they're off their sites. Spin-polarised states are tried as atoms come loose. They're also tried every 70 steps while a bond is broken. From 189 fs on, up to 32 more trials come every four steps while a recoil of B, C, N, O, S, Se, Mo or W that has been torn from its bonds has no moment, or has come back with a high spin (when a lower one is tried), and up to 20 of them every ten steps while a bond is broken and there's no spin. A torn recoil counts as loose. If a trial's state is lower, and the atom or group that gains the moment is loose, that gets the difference back as motion, having been pulled back by too high a state. Otherwise the difference is lost. Whatever comes clear of the slab is taken out of the cell, and its energy is corrected for the rest of its way by calculating it and the slab apart. The run ends 60 fs after the last atom had 1 eV or was on its way out, or at a limit of time or steps. It goes on for up to 510 fs after the hardest collision while a halogen, or a projectile heavier than He, is driven in and most of the energy is potential, since it may then rebound. If a bond has changed, an atom other than H is over 2 Å from its place, or the slab has gained or lost an atom, it's then relaxed with its back held, which is a sudden quench.", "surface": "The slab was cut from the bulk crystal, with 7 atomic layers and an H-capped back. The lowest 2 layers and their H are held. The alloy is one random arrangement, with each layer half Ge and every dimer Si–Ge, whereas Ge gathers at a real face. For this impact it was repeated sideways, to 2 times the area. The cell is Ge₅₆Si₅₆Cl₁₆H₃₂, over 245 Å², and 11.2 Å thick. Here only 64 atoms count as its back, and the rest are free.", "known_errors": "This is one trajectory, and no yield or mean. The first collision changes smoothly with the aim and the energy, but what leaves and what damage stays can change wholly with a shift of a few tenths of an Å, as a real surface's vibrations would bring. The surface is undamaged, where one under a plasma is soon disordered. The electrons stay in their ground state, so an ion's neutralisation energy and any heating of the electrons are left out. Along the part of its path that lies no more than 1 Å outside the slab, Lindhard and Scharff's formula puts the projectile's loss to them at 2.7 eV (8% of its energy), which is only a rough guide for so slow an atom. The usual cells' sizes and frictions were tested with the learned potential NEP89 and a ZBL repulsion, on 780 impacts of Ar at 25 to 75 eV on 13 surfaces, against cells of about 800 to 1,500 atoms, which for the amorphous ones were wider but no deeper. The projectile's fate was the same in 97%, and the energy that it kept differed by a mean 0.4% of the impact's. Where either cell lost an atom off its top, both lost as many in about 70%. The counts of broken bonds differed by 28% of their mean. This sort of impact hasn't been checked against measurements.", "depths": "Depths count down from the host's top, which is the highest atom of its own elements in the slab at rest, outside any loose molecule, and are negative above that. Bonds are judged by distance.", "first_atoms_near_the_line_of_flight_in_r²SCAN": [{"atom": "Ge", "depth_Å": 1.21, "off_the_line_by_Å": 1.85, "bonded_to": "3 Ge and 1 Si", "its_shortest_bond_Å": 2.39, "Bader_charge_e": -0.11}, {"atom": "Ge", "depth_Å": 2.55, "off_the_line_by_Å": 0.23, "bonded_to": "3 Ge and 1 Si", "its_shortest_bond_Å": 2.43, "Bader_charge_e": -0.06}, {"atom": "Ge", "depth_Å": 3.93, "off_the_line_by_Å": 1.9, "bonded_to": "3 Ge and 1 Si", "its_shortest_bond_Å": 2.41, "Bader_charge_e": -0.08}, {"atom": "Si", "depth_Å": 6.81, "off_the_line_by_Å": 1.77, "bonded_to": "3 Ge and 1 Si", "its_shortest_bond_Å": 2.37, "Bader_charge_e": 0.26}], "outcome_in_r²SCAN": "The Ar is reflected, and keeps 2.86 eV (8.2% of its energy). Nothing else leaves within 384 fs. Once relaxed, atoms of the slab that have moved by over 1 Å: 1 Ge (it began 2.6 Å beneath the host's top). The furthest move is 4.42 Å. Bonds between its remaining atoms that are broken: 3 Ge–Ge. New ones: 6 Ge–Si and 2 Ge–Ge (2.37 to 2.88 Å).", "the_trajectory_in_r²SCAN": {"fs": 384, "steps": 170, "the_projectile's_greatest_depth_Å": 1.29, "its_closest_approaches_Å": {"Cl": 2.64, "Ge": 1.46, "Si": 3.2}, "falls_to_a_lower_electronic_state": ["0.10 eV at 93 fs"], "what_came_clear": [{"what": "Ar", "through": "the top", "clear_after_fs": 234, "kinetic_energy_far_away_eV": 2.86, "degrees_from_the_normal": 8, "turned_by_degrees": 172, "cost_of_the_rest_of_its_way_when_taken_out_eV": 0.0}], "greatest_kinetic_energy_of_one_of_the_slab's_atoms_eV": {"Si": {"in_the_trajectory": 1.05, "from_a_head-on_collision_of_two_free_atoms": 33.94}, "Ge": {"in_the_trajectory": 20.5, "from_a_head-on_collision_of_two_free_atoms": 32.05}, "Cl": {"in_the_trajectory": 0.16, "from_a_head-on_collision_of_two_free_atoms": 34.88}}, "where_the_energy_is_at_the_end_eV": {"the_motion_of_all_that_left": 2.86, "the_motion_of_all_that_stayed": 3.37, "potential_energy": 10.52, "taken_up_by_friction": 18.34, "lost_in_changes_of_electronic_state": 0.14, "lost_by_the_total's_error": -0.25}, "some_steps": {"columns": ["fs", "the projectile's depth, Å", "its kinetic energy, eV", "its nearest atom, Å", "the slab's kinetic energy, eV", "the potential energy, eV"], "rows": [[1.0, -4.56, 35.03, "Cl 3.72", 0.0, -0.03], [6.0, -3.91, 34.98, "Cl 3.29", 0.0, 0.03], [11.0, -3.26, 34.71, "Cl 2.94", 0.0, 0.31], [16.0, -2.61, 34.17, "Cl 2.71", 0.01, 0.87], [21.1, -1.96, 33.82, "Cl 2.64", 0.06, 1.19], [26.2, -1.31, 34.01, "Cl 2.74", 0.13, 0.93], [31.3, -0.66, 33.78, "Ge 2.67", 0.18, 1.13], [36.4, -0.01, 31.28, "Ge 2.29", 0.21, 3.6], [48.8, 1.22, 5.03, "Ge 1.46", 6.0, 24.25], [51.6, 1.29, 0.38, "Ge 1.52", 13.95, 20.81], [108.8, -0.58, 2.89, "Cl 3.05", 11.22, 19.95], [180.2, -3.11, 2.75, "Cl 3.18", 3.45, 14.77], [234.2, -5.09, 2.86, "Cl 4.11", 3.87, 12.51], [276.2, null, null, null, 4.66, 10.94], [360.2, null, null, null, 4.09, 10.05]]}}, "the_hardest_collision": {"about": "The step with the greatest force on the projectile, before anything had left. Its potential energy counts from the slab at rest and the projectile far away, and is a single point in each method on r²SCAN's structures. ", "fs": 48.8, "depth_Å": 1.22, "nearest_atom": "Ge", "distance_Å": 1.46, "r²SCAN_force_eV_per_Å": 63.3, "the_projectile's_kinetic_energy_eV": 5.03, "potential_energy_eV": {"r²SCAN": 24.25, "r²SCAN+rVV10": 24.02, "PBEsol": 23.04, "RPBE": 24.86}, "the_methods'_spread": "1.82 eV, which is 5% of the impact's energy"}, "afterwards": {"about": "The slab was relaxed in r²SCAN to forces of 0.06 eV/Å, which can leave a few tenths of an eV of strain. The lasting energy is that of this slab, and of each atom or group that was taken out, relaxed and at rest, over the untouched slab's and the free projectile's. The other methods' are single points on r²SCAN's structures. One k-point couples the damage to its periodic images, so each method's value includes +0.30 eV, by which a shifted 2×2 mesh changes r²SCAN's on the same structures.", "lasting_energy_eV (negative is downhill)": {"r²SCAN": 6.97, "r²SCAN+rVV10": 6.9, "PBEsol": 5.76, "RPBE": 6.03}, "methods_on_its_sign": "they agree", "starting_places_with_no_like_atom_within_1_Å": "1 Ge", "the_furthest_moves_of_over_1_Å": ["Ge from -0.23 0.04 -2.55 to -1.62 -1.40 -6.50"]}, "starting_structure": {"about": "36 atoms at and beneath the first contact, relaxed in r²SCAN. All places are in Cartesian Å, with x and y from the aim, and z from the host's top. The line of flight crosses x = y = 0 at z = 0.00.", "cell": [[11.067, 11.067, 0.0], [-11.067, 11.067, 0.0], [0.0, 0.0, 25.2]], "r²SCAN_gap_on_these_k-points_eV": 1.31, "atoms": ["Cl -0.24 -2.77 2.00", "Cl -0.21 2.94 2.00", "Cl -3.01 0.09 1.93", "Cl 2.60 0.17 1.90", "Si -3.48 0.58 0.00", "Ge 4.80 -2.13 -0.01", "Si 3.08 -0.36 -0.02", "Si 2.06 -5.01 -0.02", "Ge 0.31 -3.27 -0.04", "Ge -0.71 3.43 -0.06", "Ge -5.21 2.33 -0.06", "Si -2.48 5.16 -0.07", "Ge 1.26 -1.36 -1.21", "Ge 3.87 -4.04 -1.21", "Ge -1.67 1.51 -1.22", "Ge -4.37 -1.23 -1.28", "Si 4.01 1.39 -1.30", "Si 1.14 4.31 -1.30", "Si -1.53 -4.16 -1.32", "Si 2.58 2.85 -2.51", "Ge -0.23 0.04 -2.55", "Si -2.93 -2.69 -2.58", "Si 5.32 0.09 -2.77", "Si -0.19 -5.46 -2.77", "Ge 2.58 -2.68 -2.78", "Ge -2.97 2.87 -2.78", "Ge 1.20 1.47 -3.93", "Si -1.59 -1.33 -4.02", "Si 3.98 -1.29 -4.08", "Si -1.56 4.25 -4.08", "Ge -4.37 1.44 -4.16", "Ge 1.15 -4.07 -4.16", "Ge -0.21 2.83 -5.41", "Ge 2.58 0.08 -5.43", "Si -2.91 0.06 -5.45", "Si -0.23 -2.65 -5.48"]}, "run_times": ["r²SCAN relaxation in VASP (160 atoms): 1,441 s on 32 vCPUs (AMD EPYC).", "single points of a free atom or molecule in VASP, in several spin states (r²SCAN) (1 atoms): 32 s on 16 vCPUs (AMD EPYC).", "a leg of a r²SCAN trajectory in VASP, 6 runs (161 atoms): 2,296 to 8,093 s each on 32 vCPUs (AMD EPYC, Intel Xeon).", "r²SCAN relaxation in VASP, after an impact (160 atoms): 3,740 s on 32 vCPUs (Intel Xeon).", "single points in VASP (r²SCAN, r²SCAN+rVV10, PBEsol, RPBE), 3 runs (160 to 161 atoms): 435 to 616 s each on 32 vCPUs (AMD EPYC, Intel Xeon).", "single points of a free atom or molecule in VASP, in several spin states (r²SCAN, r²SCAN+rVV10, PBEsol, RPBE) (1 atoms): 54 s on 16 vCPUs (AMD EPYC).", "single point in VASP (r²SCAN), 2 runs (160 atoms): 650 to 994 s each on 32 vCPUs (Intel Xeon).", "r²SCAN single point in VASP, with Bader's charges by critic2 (160 atoms): 455 s on 32 vCPUs (AMD EPYC)."]}